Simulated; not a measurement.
{"formula": "LaGaOS2", "space_group": "Pca2_1", "property": "elastic stiffness", "method": {"name": "r²SCAN, from the stresses under strains of about 1% with the atoms relaxed, at 0 K", "program": "dft", "known_error": "In our tests of r²SCAN on semiconductors and insulators without moments, the bulk modulus was typically 6% from the measured one (167 crystals), and the shear modulus 4%, mostly too high (57)."}, "notes": ["The constants are the independent ones, in Voigt's notation, with x along a and y in the plane of a and b.", "The first three moduli are a polycrystal's, as Hill's means of Reuss's and Voigt's bounds, and they give the sound speeds and the Debye temperature. The hydrostatic bulk modulus is a single crystal's, in the limit of zero pressure. The minimum conductivity is Cahill's estimate of what vibrations alone would carry in the same solid fully disordered, at high temperature, and isn't the crystal's.", "An elastically stable crystal can still have unstable vibrations.", "The remaining notes are on the crystal's structure and ground state.", "The gap in r²SCAN is typically 20 to 30% too narrow, by our tests."], "caution": "The crystal's structure or ground state is in some doubt; see the notes after the results.", "values": {"bulk_modulus_GPa": 60.8, "shear_modulus_GPa": 36.7, "young_modulus_GPa": 91.7, "poisson_ratio": 0.25, "elastically_stable": true, "elastic_constants_GPa": {"C11": 116, "C12": 40.4, "C13": 24.7, "C22": 87.9, "C23": 39.4, "C33": 139, "C44": 36.2, "C55": 37.1, "C66": 35.2}, "density_g_per_cm3": 4.75, "hydrostatic_bulk_modulus_GPa": 60.3, "bulk_modulus_bounds_GPa": [60.3, 61.3], "shear_modulus_bounds_GPa": [35.9, 37.6], "universal_anisotropy_index": 0.24, "bulk_over_shear_modulus": 1.65, "young_moduli_along_x_y_z_GPa": [96.7, 66.7, 121], "linear_compressibilities_along_x_y_z_per_TPa": [5.28, 7.04, 4.27], "longitudinal_sound_speed_km_per_s": 4.81, "transverse_sound_speed_km_per_s": 2.78, "mean_sound_speed_km_per_s": 3.09, "debye_temperature_K": 338, "minimum_lattice_thermal_conductivity_W_per_m_K": 0.78}, "structure": {"cell": {"a": 5.909, "b": 11.695, "c": 5.845}, "sites": [["La", "4a", 0.0011, 0.103, 0], ["Ga", "4a", 0.0758, 0.4009, 0.4155], ["O", "4a", 0.2495, 0.9991, 0.2479], ["S", "4a", 0.0091, 0.7745, 0.0024], ["S", "4a", 0.048, 0.4197, 0.0204]], "relaxed_in": "r²SCAN", "starting_structure": "a guess, made by putting other elements into another crystal's structure, and relaxing or resizing it with learned potentials"}, "ground_state": {"method": "r²SCAN", "program": "dft", "energy_above_hull_meV_per_atom": 0, "magnetic_order": "none"}, "notes_on_the_results": {"notes": ["The remaining notes are on the crystal's structure and ground state.", "Learned potentials relaxed some other structures of this formula and put them higher, and DFT didn't calculate them, so one may still be lower."]}, "run_times": {"this_property": ["r²SCAN relaxation in a fixed cell for the elastic constants, 7 runs (20 atoms, 48 k-points): from 13 s (3 steps) to 30 s (5 steps) on 16 vCPUs (AMD EPYC), summing to 2.9 min."]}}